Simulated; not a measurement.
{"formula": "Gd2GeAt2", "space_group": "P-3m1", "property": "orbital make-up of the electronic states", "method": {"name": "r²SCAN+rVV10, with Löwdin's projections of the states", "program": "our DFT code", "known_error": "In our tests on 61 crystals, our DFT code and VASP agreed within 0.05 eV on a centre and 1 point on a share nine times in ten, but another choice of orbitals often changes a share by 10 to 60% of itself, and typically moves a centre by 0.1 eV, or by 0.3 for an early metal's d and 0.7 for a metal's p."}, "notes": ["Our DFT code projects the states on free atoms' orbitals, made orthogonal by Löwdin's method, and our own script averages over energy, so counts and shares are approximate.", "A shell's centre is the mean energy of the middle 80% of its filled states, over all its element's atoms, and its marks are the means around their 10% and 90% points. Its count includes its share of the bonds, so a formally empty shell has one too.", "r²SCAN puts Gd's filled 4f states about 3 eV too high, and its empty ones too low.", "Energies are from the valence-band top, and states are counted down to −12 eV, or −17 for Gd 5d, Ge 4s, Ge 4p and At 6p. A shell may have gaps between its marks, so its centre is a mean and needn't be a level. Weight in a distant band can pull a mark far out, and the centre too.", "The shares of the highest filled and the lowest empty state are means over any states that are degenerate with them. Those within 0.3 eV can differ, since a flatter band nearby can outweigh that state.", "The rest of the states lies in shells that aren't named, such as most elements' outer s, or in no orbital, as between the atoms. Most metals' empty p shells aren't projected on, so their neighbours' counts and shares take in part of that weight.", "The d shell of Gd is wide enough to take in part of the neighbours' states, so its weight in the filled states can be too high.", "These states are calculated without spin–orbit coupling, which would split At 6p and Gd 4f, and could mix or swap the make-up of the band edges.", "The remaining notes are on the crystal's structure and ground state.", "Nearly all the compounds of At from which the hull is built are copies of like elements' compounds, so a missing competing phase is likelier than usual.", "Spin–orbit coupling, left out unless a result names it, is strong in At. In our r²SCAN tests it raised four astatides' formation energies by 0.2 eV per At atom, lowered KAtF₄'s by as much, and narrowed the astatides' gaps by up to 0.9 eV.", "With spin–orbit coupling a gap in r²SCAN+rVV10 is usually too narrow, so it needn't be nearer the real one than the gap without.", "r²SCAN+rVV10 can choose the wrong magnetic order, or give one to a crystal that really has none."], "caution": "The crystal's structure or ground state is in some doubt; see the notes after the results.", "structure": {"cell": {"a": 4.287, "c": 10.907}, "sites": [["Gd", "2d", "1/3", "2/3", 0.1436], ["Ge", "1a", 0, 0, 0], ["At", "2d", "1/3", "2/3", 0.6614]], "relaxed_in": "r²SCAN+rVV10", "starting_structure": "a guess, made by putting other elements into another crystal's structure, with its cell estimated from like compounds, by learned potentials and a fit to DFT's volumes"}, "values": {"filled_shells": {"Gd 5d": {"electrons_per_atom": 1.9, "centre_eV": -2.17, "lower_mark_eV": -7.4, "upper_mark_eV": -0.5}, "Gd 4f": {"electrons_per_atom": 7.1, "centre_eV": -5.27, "lower_mark_eV": -5.3, "upper_mark_eV": -5.2}, "Ge 4s": {"electrons_per_atom": 1.4, "centre_eV": -7.47, "lower_mark_eV": -7.9, "upper_mark_eV": -6.3}, "Ge 4p": {"electrons_per_atom": 3.3, "centre_eV": -1.02, "lower_mark_eV": -2.5, "upper_mark_eV": -0.4}, "At 6p": {"electrons_per_atom": 5.2, "centre_eV": -3.03, "lower_mark_eV": -4.1, "upper_mark_eV": -1.8}}, "shares_within_0.3_eV_of_the_valence_band_top_percent": {"Ge 4p": 43, "Gd 5d": 36, "At 6p": 16, "Gd 4f": 5, "the rest": 1}, "shares_within_0.3_eV_of_the_conduction_band_bottom_percent": {"Gd 5d": 87, "At 6p": 4, "Ge 4p": 4, "Gd 4f": 2, "the rest": 3}, "shares_of_the_highest_filled_state_percent": {"Ge 4p": 41, "Gd 5d": 27, "At 6p": 25, "Gd 4f": 7, "the rest": 1}, "shares_of_the_lowest_empty_state_percent": {"Gd 5d": 92, "At 6p": 2, "Ge 4p": 2, "Gd 4f": 1, "the rest": 3}}, "ground_state": {"method": "r²SCAN+rVV10", "program": "our DFT code", "energy_above_hull_meV_per_atom": 0, "magnetic_order": "antiferromagnetic"}, "notes_on_the_results": {"notes": ["The remaining notes are on the crystal's structure and ground state.", "In r²SCAN+rVV10, a gap as narrow as this crystal's is often half the real one, or less."]}, "run_times": {"this_property": ["Our DFT code, r²SCAN+rVV10 single point with density of states (5 atoms, 192 k-points, 1,125-point k-mesh for the density of states, spin-polarised): 68 s on 16 vCPUs (Intel Xeon)."]}}